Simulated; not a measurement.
{"material": "Pna2₁ MgSiN₂(010) on P-4m2 Si₃Ge(112) [diamond structure (110)]", "family": "junctions of semiconductors and insulators", "design": {"substrate": "Si3Ge", "film": "MgSiN2", "fit": 1}, "method": "One abrupt interface between two stoichiometric slabs in vacuum, at 0 K, with the film strained to the substrate. Indices are on the axes of each space group's standard setting. Each crystal was relaxed beforehand in r²SCAN+rVV10 in VASP. The learned potential PET-MAD ranked its faces and endings, and with D3 chose the arrangement, and but for magnetic metals and some other magnets set the film's thinning and inner displacements and each slab's far face, which DFT holds as they are. r²SCAN+rVV10 in our DFT code (PAW, 480 eV, dipole correction) relaxed up to 6 Å on each side of the interface, and the same atoms of each slab alone, for up to three pairs of endings. The values are those of the pair with the highest work of separation less the cost of its two cuts, which is the potential's less what the bare slabs gain in DFT. Band edges are those of the unstrained bulk crystals in HSE06, plus any spin–orbit shift from r²SCAN in VASP, lined up by the atoms' potentials in each slab's middle, and followed to the interface along any field there.", "check_against_measurements": {"summary": "The valence offsets were compared with published measurements on 103 pairs, whatever face was measured, and the conduction offsets on 40, many of them derived from measured gaps. They were 0.91 and 0.93 eV off (root mean square). Half of the valence offsets were within 0.38 eV, but 19 missed by over 1 eV, and the worst by 3.9 eV. Sorted afterwards, those with a face that is said to be made neutral by a partly filled plane, or with a warning of a field, did no better than predicting no change, and those with a gap of over 6 eV were about 1.2 eV off. The work and the dipole are unchecked. About a fifth of the library was added after this comparison: most of its magnets, ordered alloys and semimetals, every crystal of over 24 atoms, and those with Pr, Nd or a noble gas.", "properties": {"valence offset": {"bar": "missed, with a mean error in a change of 0.92 eV, against a bar of 0.35 and 1.76 for predicting no change", "least_change_taken_as_resolved": "0.95 eV"}, "conduction offset": {"bar": "missed, with a mean error in a change of 0.70 eV, against a bar of 0.35 and 1.42 for predicting no change", "least_change_taken_as_resolved": "0.95 eV"}}}, "warnings": ["Si₃Ge is a small ordered cell, which stands for a crystal whose mixed atoms are usually disordered. Its gap and band edges may differ from a random one's by a few tenths of an eV.", "Nothing tests how far the two crystals would react in time, or whether this interface could be grown. Other faces, endings or oxygen contents can give very different values."], "caution": "Some of these results are doubtful; see the notes after them.", "substrate": {"formula": "Si3Ge", "space_group": "P-4m2", "lattice_lengths_A": [3.868, 3.868, 5.496], "face": "(112)", "cells_in_the_ending": 1, "outer_planes_before_relaxing": "Si₃Ge, Si₃Ge at 2.0 Å", "on_the_relaxed_bare_face": "each element's outermost atom lies at a depth of 0.0 Å for Ge and 0.3 Å for Si", "hse06_gap_eV": 0.82, "r2scan_rvv10_gap_without_spin_orbit_coupling_eV": 0.47, "spin_orbit_coupling_included": true, "bare_ionisation_energy_eV": 5.23, "bare_electron_affinity_eV": 4.4}, "film": {"formula": "MgSiN2", "space_group": "Pna2_1", "lattice_lengths_A": [5.261, 6.445, 4.974], "face": "(010)", "cells_in_the_ending": 1, "outer_planes_before_relaxing": "MgSiN, N at 0.4 Å, MgSiN at 1.7 Å, N at 2.0 Å", "on_the_relaxed_bare_face": "each element's outermost atom lies at a depth of 0.0 Å for N, 0.2 Å for Mg and 0.5 Å for Si", "note": "The lattice lengths are the unstrained crystal's, and the bare levels the strained film's.", "hse06_gap_eV": 5.59, "r2scan_rvv10_gap_without_spin_orbit_coupling_eV": 4.77, "spin_orbit_coupling_included": false, "bare_ionisation_energy_eV": 6.7, "bare_electron_affinity_eV": 1.11}, "fit": "3 cells of MgSiN₂(010) on 2 of Si₃Ge(112), with [100] along [1-10], in 84.8 Å² and 248 atoms; the film is strained by +4.0% and +3.9% in the plane and −2.6% along its normal", "values": {"valence_offset_eV": -2.69, "conduction_offset_eV": 2.08, "work_of_separation_J_per_m2": 2.14, "shortest_distance_across_A": 1.77, "interface_dipole_eV": -1.21, "alignment": "straddling (type I), with the lower conduction edge in Si₃Ge and the higher valence edge in Si₃Ge"}, "standard_errors": {}, "definitions": {"valence_offset_eV": "The film's valence edge less the substrate's.", "conduction_offset_eV": "The film's conduction edge less the substrate's.", "work_of_separation_J_per_m2": "The energy to part the interface into two relaxed slabs, with the film still strained.", "shortest_distance_across_A": "The shortest distance between an atom of the substrate and one of the film.", "interface_dipole_eV": "How far joining raises the film's levels against the substrate's, from where a common vacuum level puts them."}, "search": ["the learned potential PET-MAD, with D3's dispersion, relaxed 64 placings of 2 pairs of endings, and has a work of separation of 2.11 J/m² for this one", "Si₃Ge ends, before relaxing and in one cell of its face, in Si₃Ge, Si₃Ge at 2.0 Å", "MgSiN₂ ends, before relaxing and in one cell of its face, in MgSiN, N at 0.4 Å, MgSiN at 1.7 Å, N at 2.0 Å", "Si₃Ge's indices are on its ordered cell's axes, and its (112) is the (110) face of its parent diamond structure", "the far face of Si₃Ge, away from the interface, is capped with hydrogen, which the count of atoms includes"], "other_endings": ["in the same DFT with MgSiN₂ ending in another arrangement of the same planes, which ranks 0.35 J/m² behind: valence offset −2.84 eV, conduction offset +1.93 eV, dipole −1.38 eV and work of separation 1.96 J/m², with a bare ionisation energy of 6.68 eV for MgSiN₂ and N–Si nearest across (its joined cell's furthest atom, of Si, moved 0.63 Å; less sure, for states deep in a bare slab's gap)"], "bonding": "shortest distance across 1.77 Å (N–Si, the film's atom first); contacts within 1.17 times their covalent radii and 0.7 Å of both atoms' shortest: N–Si 4.7 per nm² at 1.77–1.86 Å, Si–Ge 2.4 per nm² at 2.36–2.54 Å, Si–Si 1.2 per nm² at 2.41 Å, Mg–Si 1.2 per nm² at 2.45 Å, Mg–Ge 1.2 per nm² at 2.96 Å", "structure": {"cell_A": [[5.47, 0.0, 0.0], [0.0, 15.509, 0.0], [0.0, 0.0, 56.0]], "symbols": "Si Ge Si Si Si Ge Si Si Si Ge Si Si Si Ge Si Si Si Ge Si Si Si Ge Si Si Si Ge Si Si Si Ge Si Si Si Ge Si Si Si Ge Si Si Si Ge Si Si Si Ge Si Si H H H H Si Ge Si Si Si Ge Si Si Si Ge Si Si Si Ge Si Si Si Ge Si Si Si Ge Si Si Si Ge Si Si Si Ge Si Si Si Ge Si Si Si Ge Si Si Si Ge Si Si Si Ge Si Si H H H H N Si Mg N N Mg Si N N Si Mg N N Mg Si N N Si Mg N N Mg Si N N Si Mg N N Mg Si N N Si Mg N N Mg Si N N Si Mg N N Mg Si N N Si Mg N N Mg Si N N Si Mg N N Mg Si N N Si Mg N N Mg Si N N Si Mg N N Mg Si N N Si Mg N N Mg Si N N Si Mg N N Mg Si N N Si Mg N N Mg Si N N Si Mg N N Mg Si N N Si Mg N N Mg Si N N Si Mg N N Mg Si N N Si Mg N N Mg Si N N Si Mg N N Mg Si N", "substrate_atoms": 104, "positions_from_the_learned_potential_A": [[1.41, 3.8, 8.4], [2.72, 5.78, 8.42], [2.72, 1.87, 8.43], [1.35, 7.72, 8.44], [4.11, 1.85, 10.32], [0.01, 3.82, 10.33], [5.47, 7.69, 10.35], [4.1, 5.77, 10.36], [1.37, 7.66, 12.25], [2.73, 1.87, 12.27], [2.74, 5.75, 12.28], [1.37, 3.84, 12.3], [4.1, 5.72, 14.19], [0.0, 7.68, 14.21], [0.0, 3.8, 14.21], [4.1, 1.89, 14.23], [1.37, 3.79, 16.13], [2.74, 5.75, 16.15], [2.74, 1.88, 16.15], [1.37, 7.71, 16.17], [4.1, 1.86, 18.07], [0.0, 3.82, 18.09], [0.0, 7.7, 18.09], [4.1, 5.78, 18.11], [1.37, 7.69, 20.01], [2.74, 1.89, 20.02], [2.74, 5.77, 20.02], [1.37, 3.85, 20.04], [4.1, 5.76, 21.94], [0.0, 7.72, 21.96], [0.0, 3.84, 21.96], [4.1, 1.92, 21.98], [1.37, 3.83, 23.88], [2.74, 5.79, 23.9], [2.74, 1.91, 23.9], [1.37, 7.75, 23.92], [4.11, 1.86, 25.85], [0.0, 3.83, 25.81], [0.02, 7.74, 25.81], [4.16, 5.82, 25.8], [1.51, 7.71, 27.61], [2.75, 1.88, 27.83], [2.88, 5.79, 27.72], [1.5, 3.87, 27.66], [4.46, 5.82, 29.47], [0.04, 15.24, 29.87], [0.3, 3.86, 29.59], [4.0, 2.41, 29.86], [0.53, 3.8, 7.19], [3.62, 5.8, 7.18], [3.58, 1.84, 7.21], [0.48, 7.72, 7.22], [1.41, 11.55, 8.4], [2.72, 13.53, 8.42], [2.72, 9.62, 8.43], [1.35, 15.47, 8.44], [4.11, 9.61, 10.32], [0.01, 11.57, 10.33], [5.47, 15.44, 10.35], [4.1, 13.53, 10.36], [1.37, 15.42, 12.25], [2.73, 9.63, 12.27], [2.74, 13.5, 12.28], [1.37, 11.59, 12.3], [4.1, 13.48, 14.19], [0.0, 15.44, 14.21], [0.0, 11.56, 14.21], [4.1, 9.64, 14.23], [1.37, 11.55, 16.13], [2.74, 13.51, 16.15], [2.74, 9.63, 16.15], [1.37, 15.46, 16.17], [4.1, 9.62, 18.07], [0.0, 11.58, 18.09], [5.47, 15.45, 18.09], [4.1, 13.54, 18.11], [1.37, 15.44, 20.01], [2.74, 9.65, 20.02], [2.74, 13.52, 20.02], [1.37, 11.61, 20.04], [4.1, 13.51, 21.94], [0.0, 15.47, 21.96], [0.0, 11.6, 21.96], [4.1, 9.68, 21.98], [1.37, 11.58, 23.88], [2.74, 13.54, 23.9], [2.74, 9.67, 23.9], [1.37, 15.5, 23.92], [4.1, 9.66, 25.82], [5.44, 11.62, 25.85], [5.45, 15.45, 25.86], [4.03, 13.55, 25.93], [1.29, 15.46, 27.84], [2.73, 9.72, 27.77], [2.58, 13.48, 27.84], [1.2, 11.58, 27.91], [3.88, 13.48, 29.79], [0.19, 7.83, 29.51], [5.31, 11.52, 29.93], [3.98, 9.42, 29.79], [0.53, 11.55, 7.19], [3.62, 13.56, 7.18], [3.58, 9.59, 7.21], [0.48, 15.48, 7.22], [0.36, 8.74, 48.82], [4.38, 8.15, 48.36], [0.4, 10.75, 48.65], [4.03, 6.51, 48.44], [3.39, 9.06, 47.31], [1.51, 8.24, 47.21], [3.31, 10.82, 47.12], [1.61, 6.09, 46.95], [4.34, 6.08, 45.72], [0.59, 10.79, 45.56], [4.21, 8.26, 45.49], [0.69, 9.03, 45.38], [1.24, 6.45, 44.16], [3.19, 10.84, 44.0], [1.33, 8.2, 43.98], [3.05, 8.67, 43.8], [0.32, 8.67, 42.6], [4.07, 8.2, 42.42], [0.45, 10.84, 42.4], [3.97, 6.44, 42.24], [3.41, 9.03, 41.03], [1.46, 8.25, 40.86], [3.32, 10.78, 40.85], [1.6, 6.08, 40.66], [4.34, 6.07, 39.47], [0.58, 10.79, 39.28], [4.2, 8.25, 39.26], [0.68, 9.03, 39.1], [1.23, 6.45, 37.89], [3.19, 10.84, 37.73], [1.33, 8.2, 37.71], [3.05, 8.67, 37.53], [0.32, 8.67, 36.32], [4.07, 8.2, 36.14], [0.43, 10.83, 36.1], [4.01, 6.45, 35.99], [3.39, 9.03, 34.71], [1.44, 8.21, 34.55], [3.28, 10.78, 34.55], [1.64, 6.03, 34.51], [4.42, 6.07, 33.22], [0.45, 10.84, 32.94], [4.17, 8.23, 32.86], [0.61, 9.11, 32.7], [1.55, 6.56, 31.91], [2.95, 11.15, 31.59], [1.47, 8.2, 31.47], [3.0, 9.06, 31.22], [0.36, 13.91, 48.82], [4.38, 13.32, 48.36], [0.4, 0.42, 48.65], [4.03, 11.68, 48.44], [3.39, 14.23, 47.31], [1.51, 13.41, 47.21], [3.31, 0.48, 47.12], [1.61, 11.26, 46.95], [4.34, 11.24, 45.72], [0.59, 0.45, 45.56], [4.21, 13.43, 45.49], [0.69, 14.2, 45.38], [1.24, 11.62, 44.16], [3.19, 0.5, 44.0], [1.33, 13.37, 43.98], [3.05, 13.84, 43.8], [0.32, 13.84, 42.6], [4.07, 13.37, 42.42], [0.45, 0.5, 42.4], [3.97, 11.61, 42.24], [3.41, 14.2, 41.03], [1.46, 13.42, 40.86], [3.32, 0.45, 40.85], [1.6, 11.25, 40.66], [4.34, 11.24, 39.47], [0.58, 0.45, 39.28], [4.2, 13.42, 39.26], [0.68, 14.2, 39.1], [1.23, 11.61, 37.89], [3.19, 0.5, 37.73], [1.33, 13.37, 37.71], [3.05, 13.84, 37.53], [0.32, 13.84, 36.32], [4.07, 13.37, 36.16], [0.44, 0.5, 36.16], [3.93, 11.61, 35.94], [3.4, 14.21, 34.79], [1.48, 13.43, 34.63], [3.32, 0.46, 34.63], [1.58, 11.29, 34.24], [4.27, 11.33, 33.19], [0.6, 0.48, 33.1], [4.21, 13.47, 33.06], [0.66, 14.23, 32.91], [0.91, 11.81, 31.41], [3.21, 0.46, 31.56], [1.27, 13.63, 31.43], [3.01, 13.74, 31.34], [0.36, 3.57, 48.82], [4.38, 2.98, 48.36], [0.4, 5.58, 48.65], [4.03, 1.34, 48.44], [3.39, 3.89, 47.31], [1.51, 3.07, 47.21], [3.31, 5.65, 47.12], [1.61, 0.92, 46.95], [4.34, 0.91, 45.72], [0.59, 5.62, 45.56], [4.21, 3.09, 45.49], [0.69, 3.86, 45.38], [1.24, 1.28, 44.16], [3.19, 5.67, 44.0], [1.33, 3.03, 43.98], [3.05, 3.5, 43.8], [0.32, 3.5, 42.6], [4.07, 3.03, 42.42], [0.45, 5.67, 42.4], [3.97, 1.28, 42.24], [3.41, 3.86, 41.03], [1.46, 3.08, 40.86], [3.32, 5.62, 40.85], [1.6, 0.91, 40.66], [4.34, 0.9, 39.47], [0.58, 5.62, 39.28], [4.2, 3.08, 39.26], [0.68, 3.86, 39.1], [1.23, 1.28, 37.89], [3.19, 5.67, 37.73], [1.33, 3.03, 37.71], [3.05, 3.5, 37.53], [0.32, 3.5, 36.32], [4.09, 3.03, 36.16], [0.46, 5.65, 36.16], [3.99, 1.28, 36.0], [3.48, 3.85, 34.74], [1.53, 3.11, 34.64], [3.37, 5.61, 34.61], [1.61, 0.92, 34.48], [4.36, 0.9, 33.26], [0.68, 5.65, 33.07], [4.33, 3.02, 33.02], [0.8, 3.88, 32.83], [1.3, 1.27, 31.74], [3.21, 5.45, 31.57], [1.47, 2.96, 31.51], [3.18, 3.2, 31.24]], "relaxed_positions_A": [[1.41, 3.8, 8.4], [2.72, 5.78, 8.42], [2.72, 1.87, 8.43], [1.35, 7.72, 8.44], [4.11, 1.85, 10.32], [0.01, 3.82, 10.33], [5.47, 7.69, 10.35], [4.1, 5.77, 10.36], [1.37, 7.66, 12.25], [2.73, 1.87, 12.27], [2.74, 5.75, 12.28], [1.37, 3.84, 12.3], [4.1, 5.72, 14.19], [0.0, 7.68, 14.21], [0.0, 3.8, 14.21], [4.1, 1.89, 14.23], [1.37, 3.79, 16.13], [2.74, 5.75, 16.15], [2.74, 1.88, 16.15], [1.37, 7.71, 16.17], [4.1, 1.86, 18.07], [0.0, 3.82, 18.09], [0.0, 7.7, 18.09], [4.1, 5.78, 18.11], [1.37, 7.69, 20.01], [2.74, 1.89, 20.02], [2.74, 5.77, 20.02], [1.37, 3.85, 20.04], [4.1, 5.76, 21.94], [0.0, 7.72, 21.96], [0.0, 3.84, 21.96], [4.1, 1.92, 21.98], [1.37, 3.83, 23.88], [2.74, 5.79, 23.9], [2.74, 1.91, 23.9], [1.37, 7.75, 23.92], [4.12, 1.87, 25.85], [0.02, 3.84, 25.82], [0.02, 7.74, 25.81], [4.16, 5.81, 25.79], [1.52, 7.72, 27.61], [2.76, 1.87, 27.83], [2.92, 5.8, 27.74], [1.53, 3.88, 27.66], [4.44, 5.83, 29.53], [0.02, 15.21, 29.86], [0.32, 3.9, 29.6], [3.99, 2.48, 29.83], [0.53, 3.8, 7.19], [3.62, 5.8, 7.18], [3.58, 1.84, 7.21], [0.48, 7.72, 7.22], [1.41, 11.55, 8.4], [2.72, 13.53, 8.42], [2.72, 9.62, 8.43], [1.35, 15.47, 8.44], [4.11, 9.61, 10.32], [0.01, 11.57, 10.33], [5.47, 15.44, 10.35], [4.1, 13.53, 10.36], [1.37, 15.42, 12.25], [2.73, 9.63, 12.27], [2.74, 13.5, 12.28], [1.37, 11.59, 12.3], [4.1, 13.48, 14.19], [0.0, 15.44, 14.21], [0.0, 11.56, 14.21], [4.1, 9.64, 14.23], [1.37, 11.55, 16.13], [2.74, 13.51, 16.15], [2.74, 9.63, 16.15], [1.37, 15.46, 16.17], [4.1, 9.62, 18.07], [0.0, 11.58, 18.09], [5.47, 15.45, 18.09], [4.1, 13.54, 18.11], [1.37, 15.44, 20.01], [2.74, 9.65, 20.02], [2.74, 13.52, 20.02], [1.37, 11.61, 20.04], [4.1, 13.51, 21.94], [0.0, 15.47, 21.96], [0.0, 11.6, 21.96], [4.1, 9.68, 21.98], [1.37, 11.58, 23.88], [2.74, 13.54, 23.9], [2.74, 9.67, 23.9], [1.37, 15.5, 23.92], [4.11, 9.67, 25.82], [5.43, 11.61, 25.84], [5.46, 15.46, 25.86], [4.04, 13.54, 25.92], [1.29, 15.46, 27.83], [2.73, 9.74, 27.77], [2.57, 13.48, 27.84], [1.18, 11.57, 27.9], [3.87, 13.47, 29.78], [0.19, 7.84, 29.51], [5.28, 11.5, 29.93], [3.97, 9.4, 29.79], [0.53, 11.55, 7.19], [3.62, 13.56, 7.18], [3.58, 9.59, 7.21], [0.48, 15.48, 7.22], [0.35, 8.74, 48.86], [4.37, 8.15, 48.39], [0.39, 10.75, 48.68], [4.02, 6.5, 48.47], [3.38, 9.06, 47.34], [1.5, 8.24, 47.24], [3.3, 10.82, 47.15], [1.59, 6.09, 46.98], [4.32, 6.07, 45.75], [0.58, 10.78, 45.59], [4.2, 8.26, 45.52], [0.68, 9.03, 45.41], [1.23, 6.44, 44.19], [3.17, 10.83, 44.04], [1.32, 8.2, 44.01], [3.04, 8.66, 43.84], [0.3, 8.66, 42.63], [4.06, 8.2, 42.45], [0.44, 10.83, 42.43], [3.95, 6.44, 42.27], [3.4, 9.02, 41.06], [1.45, 8.25, 40.89], [3.3, 10.78, 40.88], [1.59, 6.07, 40.69], [4.33, 6.07, 39.5], [0.57, 10.78, 39.31], [4.19, 8.24, 39.3], [0.66, 9.02, 39.13], [1.22, 6.44, 37.92], [3.17, 10.83, 37.76], [1.32, 8.2, 37.74], [3.04, 8.66, 37.56], [0.3, 8.66, 36.35], [4.05, 8.2, 36.17], [0.42, 10.83, 36.12], [3.99, 6.45, 36.03], [3.38, 9.02, 34.74], [1.42, 8.2, 34.55], [3.26, 10.78, 34.57], [1.63, 6.01, 34.56], [4.4, 6.07, 33.27], [0.43, 10.84, 32.95], [4.15, 8.23, 32.87], [0.59, 9.12, 32.72], [1.55, 6.59, 31.99], [2.93, 11.16, 31.59], [1.45, 8.21, 31.47], [2.99, 9.06, 31.22], [0.35, 13.91, 48.86], [4.37, 13.31, 48.39], [0.39, 0.41, 48.68], [4.02, 11.67, 48.47], [3.38, 14.23, 47.34], [1.5, 13.41, 47.24], [3.3, 0.48, 47.15], [1.59, 11.26, 46.98], [4.32, 11.24, 45.75], [0.58, 0.44, 45.59], [4.2, 13.43, 45.52], [0.68, 14.2, 45.41], [1.23, 11.61, 44.19], [3.17, 0.49, 44.04], [1.32, 13.37, 44.01], [3.04, 13.83, 43.84], [0.3, 13.83, 42.63], [4.06, 13.37, 42.45], [0.44, 0.49, 42.43], [3.95, 11.61, 42.27], [3.4, 14.19, 41.06], [1.45, 13.42, 40.89], [3.3, 0.44, 40.88], [1.59, 11.24, 40.69], [4.33, 11.24, 39.5], [0.57, 0.44, 39.31], [4.19, 13.41, 39.3], [0.66, 14.19, 39.13], [1.22, 11.61, 37.92], [3.17, 0.49, 37.76], [1.32, 13.37, 37.74], [3.04, 13.83, 37.56], [0.3, 13.83, 36.35], [4.05, 13.37, 36.18], [0.43, 0.5, 36.18], [3.92, 11.61, 35.97], [3.39, 14.21, 34.81], [1.46, 13.44, 34.64], [3.3, 0.46, 34.65], [1.56, 11.3, 34.25], [4.25, 11.34, 33.21], [0.58, 0.49, 33.12], [4.2, 13.47, 33.07], [0.66, 14.24, 32.93], [0.89, 11.81, 31.42], [3.2, 0.49, 31.55], [1.26, 13.64, 31.43], [3.0, 13.74, 31.34], [0.35, 3.57, 48.86], [4.37, 2.98, 48.39], [0.39, 5.58, 48.68], [4.02, 1.34, 48.47], [3.38, 3.89, 47.34], [1.5, 3.07, 47.24], [3.3, 5.65, 47.15], [1.59, 0.92, 46.98], [4.32, 0.9, 45.75], [0.58, 5.61, 45.59], [4.2, 3.09, 45.52], [0.68, 3.86, 45.41], [1.23, 1.27, 44.19], [3.17, 5.66, 44.04], [1.32, 3.03, 44.01], [3.04, 3.49, 43.84], [0.3, 3.49, 42.63], [4.06, 3.03, 42.45], [0.44, 5.66, 42.43], [3.95, 1.27, 42.27], [3.4, 3.85, 41.06], [1.45, 3.08, 40.89], [3.3, 5.61, 40.88], [1.59, 0.9, 40.69], [4.33, 0.9, 39.5], [0.57, 5.61, 39.31], [4.19, 3.08, 39.3], [0.66, 3.85, 39.13], [1.22, 1.27, 37.92], [3.17, 5.66, 37.76], [1.32, 3.03, 37.74], [3.04, 3.49, 37.56], [0.3, 3.49, 36.35], [4.08, 3.03, 36.19], [0.44, 5.64, 36.2], [3.97, 1.27, 36.03], [3.47, 3.84, 34.77], [1.51, 3.11, 34.65], [3.35, 5.61, 34.65], [1.6, 0.92, 34.5], [4.33, 0.9, 33.29], [0.66, 5.65, 33.11], [4.32, 3.03, 33.04], [0.8, 3.89, 32.85], [1.29, 1.28, 31.78], [3.18, 5.46, 31.61], [1.45, 2.97, 31.51], [3.18, 3.17, 31.24]], "largest_force_eV_per_A": 0.074}, "notes_on_the_results": {"warnings": ["Alone, the slab of Si₃Ge has states deep in its gap, as a face that isn't fully reconstructed does. Its bare levels, the dipole and the work may therefore be far from a real surface's, and so may the line-up where the crystals hardly bond."]}, "run_times": ["structure search with the learned potential PET-MAD and D3 (248 atoms): 743 s on 16 vCPUs (Intel Xeon).", "r²SCAN+rVV10 potentials and edges of a bulk crystal in our DFT code, 2 runs (4 to 16 atoms): 4 to 6 s each on 16 vCPUs (AMD EPYC).", "HSE06 band edges of a bulk crystal in our DFT code, 2 runs (4 to 16 atoms): 7 to 16 s each on 16 vCPUs (AMD EPYC).", "r²SCAN+rVV10 relaxation of a slab in our DFT code, 6 runs (104 to 248 atoms): 85 to 4,077 s each on 16 vCPUs (AMD EPYC, Intel Xeon).", "r²SCAN+rVV10 single point of a slab in our DFT code, 5 runs (104 to 248 atoms): 41 to 450 s each on 16 vCPUs (AMD EPYC, Intel Xeon)."]}